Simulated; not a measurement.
{"formula": "Ti5SbP2", "space_group": "I4/mcm", "property": "Bader charges", "method": {"name": "r²SCAN, with Bader's analysis of the density", "program": "our DFT code", "known_error": "In our tests on over 100 crystals, our DFT code's and VASP's mean charges of an element differed by 0.01 e in the median, and by about 0.3 e at most, in perchlorates, where our DFT code's match a calculation with all the electrons."}, "notes": ["A Bader charge is not an oxidation state: in a salt it's usually smaller, and in an alloy it also counts how the atoms share the space.", "Our own script averages the atoms' charges, and gives any maximum of the density on a bond between two like atoms of a non-metal or metalloid to those atoms.", "Electrons between the atoms, as in an electride, count as an atom's unless the density has a maximum there.", "The values leave out spin–orbit coupling."], "values": {"mean_charges_e": {"Ti": 1.1, "Sb": -1.86, "P": -1.81}, "mean_basin_volumes_Å3": {"Ti": 11.7, "Sb": 28.8, "P": 19.4}}, "structure": {"cell": {"a": 6.542, "c": 11.806}, "sites": [["Ti", "4c", 0, 0, 0], ["Ti", "16l", 0.157, 0.657, 0.1388], ["Sb", "4a", 0, 0, 0.25], ["P", "8h", 0.3586, 0.8586, 0]], "relaxed_in": "r²SCAN", "starting_structure": "a guess, made by putting other elements into another crystal's structure, and relaxing or resizing it with learned potentials"}, "ground_state": {"method": "r²SCAN", "program": "our DFT code", "energy_above_hull_meV_per_atom": 0, "magnetic_order": "none"}, "run_times": {"this_property": ["Our DFT code, r²SCAN single point with Bader charges (16 atoms, 432 k-points): 15 s on 16 vCPUs (AMD EPYC)."]}}